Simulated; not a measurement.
{"material": "amorphous Si₇₀Ta₃₀ oxynitride with 19% N", "family": "silicate, aluminate and oxynitride glasses", "design": {"Al": 0, "Mg": 0, "Sr": 0, "La": 0, "Y": 0, "Sc": 0, "Ta": 30, "Ti": 0, "nitrogen": 19}, "nominal_atomic_percent": {"Si": 23.62, "Ta": 10.12, "O": 53.67, "N": 12.59}, "method": "One small cell of this glass, which a learned potential quenched from the melt. r²SCAN in the DFT code relaxed the atoms without spin, in a cell whose volume the potential had set, and HSE06 was run on the result. A gap lies between a cell's highest filled and lowest empty levels at Γ, so tail and defect states count. The formation energy is from the elements' crystals and O₂ and N₂ molecules, with no correction. The quench is many orders of magnitude faster than any real melt's, and the glass has no hydrogen or pores, so a deposited film may be denser or lighter. This composition may crystallise, unmix or lose nitrogen when it is really melted.", "check_against_measurements": "None of these values has been checked against measurements.", "atoms_in_the_cell": {"N": 10, "O": 43, "Si": 19, "Ta": 8}, "shows_crystalline_order": false, "formation_energy_ev_per_atom": -2.465, "r2scan_gap_ev": 3.238, "hse06_gap_ev": 4.177, "relaxation": {"converged": true, "steps": 8, "energy_change_ev": -0.266, "largest_force_left_ev_per_angstrom": 0.047}, "structure_from_the_learned_potential": {"cubic_cell_side_angstrom": 10.596, "positions_angstrom": {"N": [[2.748, 5.746, 4.959], [6.126, 3.043, 3.226], [10.096, 7.214, 1.088], [7.68, 3.011, 0.814], [7.308, 7.398, 1.899], [0.443, 2.526, 8.194], [4.806, 8.588, 0.943], [10.31, 0.662, 4.602], [0.324, 10.184, 7.161], [9.246, 8.936, 3.489]], "O": [[5.457, 6.232, 10.088], [8.454, 2.098, 9.229], [8.981, 8.076, 7.395], [1.977, 1.689, 6.024], [4.917, 9.879, 5.126], [2.203, 9.903, 5.183], [0.026, 4.59, 1.694], [2.133, 8.749, 0.257], [8.323, 2.74, 4.773], [7.454, 0.237, 4.871], [7.778, 5.369, 0.589], [0.864, 7.44, 6.668], [0.436, 10.034, 1.907], [5.485, 4.497, 1.372], [6.352, 3.7, 8.359], [9.746, 4.368, 9.819], [5.926, 10.178, 2.824], [6.434, 4.42, 5.756], [4.497, 1.826, 1.564], [8.079, 5.643, 8.38], [4.685, 5.609, 7.531], [3.572, 8.096, 6.526], [8.86, 0.754, 2.372], [4.486, 2.92, 6.509], [4.357, 6.464, 2.818], [1.969, 4.954, 7.753], [6.967, 0.319, 0.321], [3.875, 7.883, 9.024], [3.767, 0.262, 7.134], [9.82, 10.525, 10.06], [4.053, 10.478, 10.17], [10.422, 2.23, 0.64], [6.394, 7.609, 8.005], [3.386, 4.031, 2.865], [0.327, 8.304, 9.09], [1.654, 3.939, 10.193], [6.834, 8.251, 4.603], [1.794, 6.26, 2.493], [3.0, 2.541, 8.414], [7.639, 4.903, 3.304], [8.211, 7.734, 9.91], [9.889, 6.259, 3.62], [8.79, 1.263, 6.815]], "Si": [[1.03, 0.331, 5.727], [5.465, 4.125, 7.054], [3.319, 1.836, 6.993], [6.319, 9.803, 4.368], [7.044, 4.11, 1.927], [8.722, 1.212, 5.207], [7.089, 3.728, 4.421], [5.095, 6.846, 8.627], [8.428, 6.899, 0.687], [3.609, 9.643, 6.012], [10.579, 8.527, 7.513], [7.957, 7.247, 8.356], [9.972, 10.382, 3.128], [3.66, 8.904, 10.303], [4.715, 3.267, 2.328], [0.211, 3.773, 0.316], [0.202, 6.094, 2.274], [1.73, 3.556, 8.592], [3.041, 5.593, 3.33]], "Ta": [[5.475, 6.854, 1.344], [2.508, 6.434, 6.605], [7.894, 4.011, 9.553], [8.304, 7.449, 3.64], [0.273, 8.932, 0.299], [5.313, 0.091, 1.099], [8.662, 1.372, 0.612], [9.965, 1.09, 8.286]]}}, "structure_relaxed_by_dft": {"cubic_cell_side_angstrom": 10.596, "positions_angstrom": {"N": [[2.772, 5.732, 4.971], [6.046, 2.999, 3.29], [10.114, 7.26, 1.076], [7.712, 3.084, 0.854], [7.336, 7.417, 1.883], [0.42, 2.479, 8.221], [4.821, 8.556, 0.935], [10.295, 0.652, 4.61], [0.337, 10.2, 7.16], [9.227, 8.944, 3.524]], "O": [[5.429, 6.237, 10.094], [8.461, 2.127, 9.295], [9.002, 8.059, 7.34], [1.974, 1.701, 6.039], [4.892, 9.909, 5.057], [2.192, 9.916, 5.157], [0.056, 4.642, 1.66], [2.166, 8.768, 0.221], [8.287, 2.717, 4.779], [7.45, 0.208, 4.877], [7.803, 5.463, 0.473], [0.9, 7.439, 6.643], [0.423, 9.982, 1.931], [5.48, 4.472, 1.421], [6.33, 3.759, 8.416], [9.8, 4.353, 9.79], [5.973, 10.18, 2.8], [6.411, 4.403, 5.797], [4.47, 1.832, 1.552], [8.13, 5.662, 8.389], [4.649, 5.621, 7.536], [3.563, 8.101, 6.473], [8.848, 0.723, 2.366], [4.471, 2.921, 6.541], [4.379, 6.44, 2.793], [1.967, 4.887, 7.733], [6.92, 0.387, 0.325], [3.89, 7.877, 8.989], [3.772, 0.244, 7.102], [9.836, 10.525, 10.091], [4.102, 10.452, 10.151], [10.414, 2.258, 0.696], [6.415, 7.59, 7.998], [3.332, 4.033, 2.863], [0.306, 8.321, 9.058], [1.682, 3.903, 10.202], [6.797, 8.214, 4.587], [1.798, 6.305, 2.512], [2.977, 2.472, 8.444], [7.588, 4.864, 3.345], [8.232, 7.832, 9.873], [9.873, 6.25, 3.597], [8.759, 1.256, 6.824]], "Si": [[1.04, 0.342, 5.734], [5.45, 4.115, 7.104], [3.312, 1.811, 7.006], [6.32, 9.771, 4.347], [6.964, 3.999, 2.048], [8.697, 1.197, 5.223], [7.034, 3.692, 4.473], [5.119, 6.842, 8.62], [8.455, 6.967, 0.631], [3.603, 9.64, 5.97], [0.007, 8.528, 7.468], [7.99, 7.265, 8.342], [9.978, 10.385, 3.128], [3.702, 8.886, 10.277], [4.655, 3.251, 2.348], [0.235, 3.774, 0.32], [0.202, 6.129, 2.281], [1.731, 3.514, 8.6], [3.045, 5.615, 3.319]], "Ta": [[5.527, 6.84, 1.335], [2.533, 6.416, 6.61], [7.949, 4.06, 9.564], [8.299, 7.457, 3.635], [0.312, 8.951, 0.259], [5.305, 0.11, 1.107], [8.668, 1.423, 0.632], [9.931, 1.065, 8.295]]}}, "run_times": ["a learned potential's quench at 7 K/ps in LAMMPS, 4 melts to a run, 4 runs (397 to 403 atoms): 3,800 to 3,847 s each on 4 vCPUs (AMD EPYC).", "a learned potential's quench of 6 small cells in LAMMPS (80 atoms): 171 s on 4 vCPUs (AMD EPYC).", "r²SCAN relaxation, 6 runs (80 atoms): 41 to 79 s each on 16 vCPUs (AMD EPYC, Intel Xeon).", "r²SCAN single point, 6 runs (80 atoms): 5 to 16 s each on 16 vCPUs (AMD EPYC, Intel Xeon).", "HSE06 single point, 6 runs (80 atoms): 14 to 25 s each on 16 vCPUs (AMD EPYC, Intel Xeon)."]}